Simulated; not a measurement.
{"material": "amorphous Si₈₆Ta₁₄ oxynitride with 7% N", "family": "silicate, aluminate and oxynitride glasses", "design": {"Al": 0, "Mg": 0, "Sr": 0, "La": 0, "Y": 0, "Sc": 0, "Ta": 14, "Ti": 0, "nitrogen": 7}, "nominal_atomic_percent": {"Si": 28.67, "Ta": 4.67, "O": 62.0, "N": 4.67}, "method": "One small cell of this glass, which a learned potential quenched from the melt. r²SCAN in the DFT code relaxed the atoms without spin, in a cell whose volume the potential had set, and HSE06 was run on the result. A gap lies between a cell's highest filled and lowest empty levels at Γ, so tail and defect states count. The formation energy is from the elements' crystals and O₂ and N₂ molecules, with no correction. The quench is many orders of magnitude faster than any real melt's, and the glass has no hydrogen or pores, so a deposited film may be denser or lighter. This composition may crystallise, unmix or lose nitrogen when it is really melted.", "check_against_measurements": "None of these values has been checked against measurements.", "atoms_in_the_cell": {"N": 4, "O": 50, "Si": 23, "Ta": 4}, "shows_crystalline_order": false, "formation_energy_ev_per_atom": -2.737, "r2scan_gap_ev": 3.74, "hse06_gap_ev": 4.773, "relaxation": {"converged": true, "steps": 8, "energy_change_ev": -0.145, "largest_force_left_ev_per_angstrom": 0.026}, "structure_from_the_learned_potential": {"cubic_cell_side_angstrom": 10.723, "positions_angstrom": {"N": [[6.283, 6.958, 5.636], [0.19, 9.298, 2.676], [4.947, 6.258, 3.066], [8.645, 8.6, 4.478]], "O": [[8.291, 6.172, 9.121], [5.832, 10.154, 0.77], [7.377, 1.75, 1.032], [1.864, 2.917, 10.425], [4.529, 0.166, 9.461], [10.628, 6.952, 8.765], [0.082, 9.129, 10.233], [6.055, 8.606, 3.591], [2.016, 0.608, 9.097], [2.213, 4.056, 6.993], [8.571, 3.508, 4.281], [7.837, 10.208, 2.359], [0.844, 8.389, 5.013], [5.931, 3.77, 1.744], [3.02, 9.032, 7.789], [3.33, 6.42, 7.978], [4.528, 5.006, 6.179], [3.236, 9.675, 0.932], [8.743, 8.721, 8.415], [1.022, 0.837, 0.902], [3.639, 7.992, 4.624], [4.532, 8.324, 9.786], [6.217, 6.195, 0.115], [2.127, 6.182, 5.62], [7.236, 3.935, 10.152], [5.982, 5.569, 8.244], [8.437, 4.193, 1.803], [8.179, 10.468, 10.398], [1.77, 6.822, 3.051], [10.314, 1.344, 9.658], [2.134, 7.552, 9.933], [10.262, 5.453, 3.137], [8.617, 1.957, 6.312], [8.89, 6.818, 6.564], [3.167, 2.6, 2.084], [6.246, 2.402, 5.432], [0.255, 6.731, 0.806], [2.492, 2.865, 4.606], [10.155, 0.053, 4.887], [10.022, 0.087, 7.443], [3.578, 4.759, 0.58], [2.22, 0.503, 3.381], [6.852, 0.018, 4.743], [4.549, 1.213, 4.013], [2.755, 1.502, 6.804], [7.264, 4.459, 6.357], [8.014, 6.002, 3.984], [1.339, 4.503, 1.74], [0.393, 2.235, 6.125], [4.964, 0.281, 6.572]], "Si": [[8.807, 4.78, 3.291], [7.698, 3.085, 5.6], [3.046, 5.427, 6.713], [9.978, 1.069, 6.146], [5.179, 7.408, 4.273], [7.31, 3.353, 0.972], [9.12, 7.169, 8.147], [7.363, 9.548, 3.774], [1.927, 2.707, 6.133], [6.025, 5.512, 6.597], [10.318, 9.239, 4.269], [5.617, 0.933, 5.217], [3.286, 7.785, 8.842], [0.552, 7.544, 10.146], [4.533, 9.741, 10.643], [8.007, 7.126, 5.189], [0.73, 5.932, 2.165], [1.141, 1.483, 10.126], [6.933, 5.449, 9.552], [2.089, 7.402, 4.558], [7.288, 0.122, 0.983], [3.142, 1.839, 3.529], [2.475, 3.642, 1.026]], "Ta": [[3.492, 0.143, 7.875], [9.626, 10.258, 9.232], [5.111, 5.426, 1.46], [1.63, 10.174, 1.949]]}}, "structure_relaxed_by_dft": {"cubic_cell_side_angstrom": 10.723, "positions_angstrom": {"N": [[6.268, 6.962, 5.618], [0.236, 9.337, 2.691], [4.934, 6.287, 3.024], [8.638, 8.614, 4.47]], "O": [[8.308, 6.125, 9.111], [5.837, 10.095, 0.8], [7.29, 1.763, 1.062], [1.85, 2.909, 10.447], [4.602, 0.093, 9.444], [10.627, 6.92, 8.727], [0.046, 9.112, 10.16], [6.031, 8.642, 3.598], [2.124, 0.629, 9.132], [2.25, 4.014, 7.033], [8.604, 3.539, 4.263], [7.839, 10.234, 2.367], [0.815, 8.337, 5.017], [5.945, 3.828, 1.815], [3.075, 9.033, 7.774], [3.323, 6.406, 7.977], [4.53, 5.017, 6.167], [3.262, 9.638, 0.926], [8.736, 8.673, 8.435], [1.074, 0.825, 0.93], [3.614, 7.963, 4.633], [4.547, 8.257, 9.79], [6.242, 6.223, 0.106], [2.104, 6.133, 5.628], [7.192, 3.933, 10.168], [5.986, 5.571, 8.239], [8.444, 4.206, 1.783], [8.137, 10.515, 10.398], [1.778, 6.805, 3.046], [10.384, 1.266, 9.675], [2.12, 7.589, 9.902], [10.241, 5.525, 3.123], [8.607, 1.966, 6.273], [8.871, 6.809, 6.544], [3.14, 2.609, 2.108], [6.264, 2.457, 5.367], [0.276, 6.74, 0.777], [2.479, 2.897, 4.635], [10.188, 0.048, 4.907], [9.945, 0.086, 7.441], [3.54, 4.755, 0.594], [2.221, 0.524, 3.458], [6.86, 0.046, 4.735], [4.545, 1.244, 4.029], [2.72, 1.42, 6.755], [7.274, 4.478, 6.346], [7.99, 6.015, 3.962], [1.286, 4.487, 1.749], [0.382, 2.24, 6.159], [5.014, 0.348, 6.589]], "Si": [[8.807, 4.807, 3.267], [7.717, 3.119, 5.565], [3.044, 5.401, 6.715], [9.967, 1.072, 6.157], [5.162, 7.42, 4.256], [7.28, 3.374, 0.993], [9.11, 7.131, 8.13], [7.354, 9.564, 3.775], [1.929, 2.678, 6.156], [6.026, 5.517, 6.59], [10.328, 9.241, 4.266], [5.637, 0.982, 5.212], [3.299, 7.774, 8.83], [0.536, 7.53, 10.1], [4.547, 9.684, 10.646], [7.994, 7.133, 5.169], [0.725, 5.945, 2.147], [1.187, 1.451, 10.151], [6.929, 5.447, 9.554], [2.069, 7.357, 4.569], [7.257, 0.133, 0.994], [3.135, 1.874, 3.565], [2.444, 3.645, 1.044]], "Ta": [[3.549, 0.135, 7.874], [9.566, 10.248, 9.223], [5.099, 5.454, 1.431], [1.699, 10.2, 2.009]]}}, "run_times": ["a learned potential's quench at 7 K/ps in LAMMPS, 4 melts to a run, 4 runs (399 to 402 atoms): 3,811 to 4,824 s each on 4 vCPUs (AMD EPYC).", "a learned potential's quench of 6 small cells in LAMMPS (81 atoms): 184 s on 4 vCPUs (AMD EPYC).", "r²SCAN relaxation, 6 runs (78 to 81 atoms): 47 to 98 s each on 16 vCPUs (Intel Xeon).", "r²SCAN single point, 6 runs (78 to 81 atoms): 8 to 25 s each on 16 vCPUs (Intel Xeon).", "HSE06 single point, 6 runs (78 to 81 atoms): 17 to 51 s each on 16 vCPUs (Intel Xeon)."]}